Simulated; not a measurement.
{"series": "Single impacts of Ar at 35 eV on bare faces of the class: oxide, along the normal, aimed at a point 0.1 Å from the highest atom", "what_changes": "the material or face, and with it the cell", "about": "These values are gathered from the members' own records, and the series may have further members that aren't given here. A pair of members is compared in the methods that have both. The methods disagree on it if two put it in opposite orders, each by more than any stated margin, and it's otherwise too close to tell if one is within that margin. Signs are counted likewise. A percentage is null where the mean size is within the margin. Agreement between methods doesn't show that they're right.", "quantities": [{"quantity": "the share of its energy that the projectile takes away, in %", "methods_and_checks": ["Each value is from one trajectory of a neutral atom into a slab at rest, by Born–Oppenheimer dynamics in VASP in the functional that is named. It hasn't been checked against measurements. The periodic cells are small, which can change what leaves and the damage. Such cells were tested against much larger ones with Ar, on a learned potential. Where either cell lost an atom off its top, both lost as many in about 70%. The counts of broken bonds differed by 28% of their mean. Bonds are judged by distance."], "members": [{"member": "bare MgO(100)", "note": "In r²SCAN: The Ar is reflected, and keeps 5.36 eV (15.3% of its energy). Nothing else leaves within 219 fs. No bond is left broken or new. Its own record lists a doubt.", "r²SCAN": 15.3}, {"member": "bare amorphous Al₂O₃", "note": "In r²SCAN: The Ar is reflected, and keeps 0.74 eV (2.1% of its energy). Nothing else leaves within 388 fs. Once relaxed, atoms of the slab that have moved by over 1 Å: 2 O (the deepest began 2.6 Å beneath the host's top). The furthest move is 3.71 Å. Bonds between its remaining atoms that are broken: 5 Al–O. New ones: 7 Al–O (1.74 to 2.08 Å). Its own record lists a doubt.", "r²SCAN": 2.1}, {"member": "bare amorphous InGaZnO₄", "note": "In r²SCAN: The Ar is reflected, and keeps 0.23 eV (0.7% of its energy). Nothing else leaves within 364 fs. The computing time ran out before the impact was over, so the slab wasn't relaxed. The run in r²SCAN was stopped early, at 364 fs. Its own record lists a doubt.", "r²SCAN": 0.7}, {"member": "bare monoclinic HfO₂(-111)", "note": "In r²SCAN: The Ar is reflected, and keeps 0.66 eV (1.9% of its energy). Nothing else leaves within 295 fs. Once relaxed, atoms of the slab that have moved by over 1 Å: 3 O (the deepest began 2.5 Å beneath the host's top), of which 2 took a like atom's place. The furthest move is 2.77 Å. Bonds between its remaining atoms that are broken: 3 Hf–O. New ones: 4 Hf–O (2.05 to 2.50 Å).", "r²SCAN": 1.9}]}, {"quantity": "the projectile's greatest depth beneath the host's highest atom, in Å", "methods_and_checks": ["Each value is from one trajectory of a neutral atom into a slab at rest, by Born–Oppenheimer dynamics in VASP in the functional that is named. It hasn't been checked against measurements."], "members": [{"member": "bare MgO(100)", "note": "Its own record lists a doubt.", "r²SCAN": -0.38}, {"member": "bare amorphous Al₂O₃", "note": "Its own record lists a doubt.", "r²SCAN": 0.56}, {"member": "bare amorphous InGaZnO₄", "note": "The run in r²SCAN was stopped early, at 364 fs. Its own record lists a doubt.", "r²SCAN": 0.05}, {"member": "bare monoclinic HfO₂(-111)", "r²SCAN": -0.23}]}, {"quantity": "the greatest kinetic energy of any of the slab's atoms, in eV", "methods_and_checks": ["Each value is from one trajectory of a neutral atom into a slab at rest, by Born–Oppenheimer dynamics in VASP in the functional that is named. It hasn't been checked against measurements."], "members": [{"member": "bare MgO(100)", "note": "Its own record lists a doubt.", "r²SCAN": 13.46}, {"member": "bare amorphous Al₂O₃", "note": "Its own record lists a doubt.", "r²SCAN": 18.09}, {"member": "bare amorphous InGaZnO₄", "note": "The run in r²SCAN was stopped early, at 364 fs. Its own record lists a doubt.", "r²SCAN": 21.83}, {"member": "bare monoclinic HfO₂(-111)", "r²SCAN": 12.77}]}, {"quantity": "the potential energy at the step with the greatest force on the projectile, in eV", "methods_and_checks": ["Single points in VASP on structures from one r²SCAN trajectory for each member, counted from the slab at rest and the projectile far away. All the methods share those structures, and what an impact leaves is partly chance, so their agreement doesn't make a jump between members a trend. No such energy has been checked against a measurement."], "members": [{"member": "bare MgO(100)", "note": "Its own record lists a doubt.", "r²SCAN": 12.3, "r²SCAN+rVV10": 12.14, "PBEsol": 11.63, "RPBE": 12.72}, {"member": "bare amorphous Al₂O₃", "note": "Its own record lists a doubt.", "r²SCAN": 12.53, "r²SCAN+rVV10": 12.39, "PBEsol": 11.72, "RPBE": 12.8}, {"member": "bare amorphous InGaZnO₄", "note": "The run in r²SCAN was stopped early, at 364 fs. Its own record lists a doubt.", "r²SCAN": 15.56, "r²SCAN+rVV10": 15.38, "PBEsol": 14.46, "RPBE": 15.91}, {"member": "bare monoclinic HfO₂(-111)", "r²SCAN": 14.86, "r²SCAN+rVV10": 14.71, "PBEsol": 14.09, "RPBE": 15.28}], "agreement": {"margin": 0.2, "all methods": {"on_each_member's_sign": {"agree": 4, "disagree": 0}, "on_each_pair's_order": {"agree": 5, "disagree": 0, "too_close_to_tell": 1}}, "r²SCAN+rVV10 against r²SCAN": {"on_each_member's_sign": {"agree": 4, "disagree": 0}, "on_each_pair's_order": {"agree": 6, "disagree": 0}, "mean_difference": -0.157, "mean_absolute_difference_as_percent_of_the_mean_size": 1.1, "mean_absolute_difference_in_changes_between_members_as_percent_of_their_mean_size": 1.1}, "PBEsol against r²SCAN": {"on_each_member's_sign": {"agree": 4, "disagree": 0}, "on_each_pair's_order": {"agree": 5, "disagree": 0, "too_close_to_tell": 1}, "mean_difference": -0.837, "mean_absolute_difference_as_percent_of_the_mean_size": 6.1, "mean_absolute_difference_in_changes_between_members_as_percent_of_their_mean_size": 11.0}, "RPBE against r²SCAN": {"on_each_member's_sign": {"agree": 4, "disagree": 0}, "on_each_pair's_order": {"agree": 5, "disagree": 0, "too_close_to_tell": 1}, "mean_difference": 0.365, "mean_absolute_difference_as_percent_of_the_mean_size": 2.6, "mean_absolute_difference_in_changes_between_members_as_percent_of_their_mean_size": 4.3}}}, {"quantity": "the lasting energy of the relaxed slab and of all that left it, in eV", "methods_and_checks": ["Single points in VASP on structures from one r²SCAN trajectory for each member, counted from the slab at rest and the projectile far away. All the methods share those structures, and what an impact leaves is partly chance, so their agreement doesn't make a jump between members a trend. No such energy has been checked against a measurement. The periodic cells are small, which can change what leaves and the damage. Such cells were tested against much larger ones with Ar, on a learned potential. Where either cell lost an atom off its top, both lost as many in about 70%. The counts of broken bonds differed by 28% of their mean. Bonds are judged by distance."], "members": [{"member": "bare MgO(100)", "note": "No bond is left broken or new. Its own record lists a doubt."}, {"member": "bare amorphous Al₂O₃", "note": "Its own record lists a doubt.", "r²SCAN": 1.79, "r²SCAN+rVV10": 1.75, "PBEsol": 1.59, "RPBE": 1.81}, {"member": "bare amorphous InGaZnO₄", "note": "The computing time ran out before the impact was over, so the slab wasn't relaxed. The run in r²SCAN was stopped early, at 364 fs. Its own record lists a doubt."}, {"member": "bare monoclinic HfO₂(-111)", "r²SCAN": 1.44, "r²SCAN+rVV10": 1.45, "PBEsol": 1.3, "RPBE": 1.19}], "agreement": {"margin": 0.3, "all methods": {"on_each_member's_sign": {"agree": 2, "disagree": 0}, "on_each_pair's_order": {"agree": 0, "disagree": 0, "too_close_to_tell": 1}}, "r²SCAN+rVV10 against r²SCAN": {"on_each_member's_sign": {"agree": 2, "disagree": 0}, "on_each_pair's_order": {"agree": 0, "disagree": 0, "too_close_to_tell": 1}, "mean_difference": -0.015, "mean_absolute_difference_as_percent_of_the_mean_size": 1.5, "mean_absolute_difference_in_changes_between_members_as_percent_of_their_mean_size": 14.3}, "PBEsol against r²SCAN": {"on_each_member's_sign": {"agree": 2, "disagree": 0}, "on_each_pair's_order": {"agree": 0, "disagree": 0, "too_close_to_tell": 1}, "mean_difference": -0.17, "mean_absolute_difference_as_percent_of_the_mean_size": 10.5, "mean_absolute_difference_in_changes_between_members_as_percent_of_their_mean_size": 17.1}, "RPBE against r²SCAN": {"on_each_member's_sign": {"agree": 2, "disagree": 0}, "on_each_pair's_order": {"agree": 1, "disagree": 0}, "mean_difference": -0.115, "mean_absolute_difference_as_percent_of_the_mean_size": 8.4, "mean_absolute_difference_in_changes_between_members_as_percent_of_their_mean_size": 77.1}}}]}